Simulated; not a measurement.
{"formula": "RaHg4", "space_group": "I4/mmm", "property": "orbital make-up of the electronic states", "method": {"name": "r²SCAN, with Löwdin's projections of the states", "program": "our DFT code", "known_error": "In our tests on 61 crystals, our DFT code and VASP agreed within 0.05 eV on a centre and 1 point on a share nine times in ten, but another choice of orbitals often changes a share by 10 to 60% of itself, and typically moves a centre by 0.1 eV, or by 0.3 for an early metal's d and 0.7 for a metal's p."}, "notes": ["Our DFT code projects the states on free atoms' orbitals, made orthogonal by Löwdin's method, and our own script averages over energy, so counts and shares are approximate.", "A shell's centre is the mean energy of the middle 80% of its filled states, over all its element's atoms, and its marks are the means around their 10% and 90% points. Its count includes its share of the bonds, so a formally empty shell has one too.", "Energies are from the Fermi level, and states are counted down to −17 eV. A shell may have gaps between its marks, so its centre is a mean and needn't be a level. Weight in a distant band can pull a mark far out, and the centre too.", "Densities of states are of both spins, and are converged to about 5%, except beside narrow peaks and in dips. Those at the Fermi level are averaged over about 0.1 eV, so beside a steep edge they take in its tail.", "The empty d shell of Ra is projected on for the shares, and not for the counts.", "The d shell of Ra is wide enough to take in part of the neighbours' states, so its weight at the Fermi level can be too high.", "These states are calculated without spin–orbit coupling, which would split Hg 5d.", "The remaining notes are on the crystal's structure and ground state.", "Nearly all the compounds of Ra from which the hull is built are copies of like elements' compounds, so a missing competing phase is likelier than usual."], "caution": "Some of these results are doubtful; see the notes after them.", "structure": {"cell": {"a": 7.241, "c": 5.772}, "sites": [["Ra", "2a", 0, 0, 0], ["Hg", "8j", 0.2001, 0.5, 0]], "relaxed_in": "r²SCAN", "starting_structure": "a guess, made by putting other elements into another crystal's structure, with its cell estimated from like compounds, by learned potentials and a fit to DFT's volumes"}, "values": {"filled_shells": {"Hg 5d": {"electrons_per_atom": 10.0, "centre_eV": -7.42, "lower_mark_eV": -8.1, "upper_mark_eV": -6.8}}, "states_at_the_fermi_level_per_eV_per_atom": 0.43, "mean_states_per_eV_per_atom_in_ranges_from_the_fermi_level": {"−1.5 to 0 eV": 0.34, "−0.3 to 0 eV": 0.54, "0 to 0.3 eV": 0.4, "0 to 1.5 eV": 0.42}, "shares_at_the_fermi_level_percent": {"Ra 6d": 45, "Hg 5d": 1, "the rest": 54}, "states_at_the_fermi_level_per_eV_per_atom_of_its_element": {"Ra 6d": 0.96, "Hg 5d": 0.008}}, "ground_state": {"method": "r²SCAN", "program": "our DFT code", "energy_above_hull_meV_per_atom": 0, "magnetic_order": "none"}, "notes_on_the_results": {"notes": ["Within 1.5 eV of the Fermi level the density of states, per eV and atom and averaged over about 0.1 eV, is highest (0.67) at the upper end of that range. Within 1.5 eV of the Fermi level it is lowest (0.17) at −1.10 eV.", "The rest of the states lies in shells that aren't named, such as most elements' outer s, or in no orbital, as between the atoms. At the Fermi level it is so large that the named shells are a poor description. Most metals' empty p shells aren't projected on, so their neighbours' counts and shares take in part of that weight.", "The remaining notes are on the crystal's structure and ground state.", "The crystal's relaxation began in space group I4/m with 5 atoms in the primitive cell, and ended within 0.03 Å of the higher symmetry of space group I4/mmm."]}, "run_times": {"this_property": ["Our DFT code, r²SCAN single point with density of states, 2 runs (5 atoms, 8×8×8 k-mesh, 15×15×15 k-mesh for the density of states): 32 s each on 16 vCPUs (Intel Xeon).", "Of these, the runs added for the analysis of the shells (methods run: r²SCAN) used 8.5 vCPU-minutes.", "Of these, the runs added for the analysis of the Fermi level (methods run: r²SCAN) used 8.5 vCPU-minutes.", "A calculation may also rest on runs that weren't added for it."]}}